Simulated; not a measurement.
{"formula": "Ra2AgScO4", "space_group": "P4/mmm", "property": "band gap", "method": {"name": "HSE06, without phonons or spin–orbit coupling, but for the values that name the coupling", "program": "dft", "known_error": "In our tests on 80 compounds of Cu or Ag, HSE06 missed the measured gap by 0.35 eV on average, and was usually too narrow."}, "notes": ["The change that spin–orbit coupling makes to the gap is from HSE06 made self-consistent with it.", "The remaining notes are on the crystal's structure and ground state.", "Nearly all the compounds of Ra from which the hull is built are copies of like elements' compounds, so a missing competing phase is likelier than usual."], "structure": {"cell": {"a": 4.19, "c": 8.426}, "sites": [["Ag", "1a", 0, 0, 0], ["Ra", "2h", 0.5, 0.5, 0.2725], ["Sc", "1b", 0, 0, 0.5], ["O", "2e", 0, 0.5, 0.5], ["O", "2g", 0, 0, 0.2397]], "relaxed_in": "r²SCAN", "starting_structure": "a guess, made by putting other elements into another crystal's structure, with its cell estimated from like compounds, by learned potentials and a fit to DFT's volumes"}, "values": {"band_gap_eV": 3.27, "gap_type": "indirect", "valence_top_at": "Z", "conduction_bottom_at": "X", "least_direct_gap_eV": 3.44, "least_direct_gap_at": "X", "band_gap_with_spin_orbit_eV": 3.15, "least_direct_gap_with_spin_orbit_eV": 3.44}, "ground_state": {"method": "r²SCAN", "program": "dft", "energy_above_hull_meV_per_atom": 0, "band_gap_eV": 2.47, "band_gap_with_spin_orbit_eV": 2.38, "magnetic_order": "none"}, "run_times": {"this_property": ["HSE06 single point with band energies (8 atoms, 64 k-points, bands at 2 k-points): 18 s on 16 vCPUs (Intel Xeon).", "HSE06 single point (8 atoms, 32 k-points): 13 s on 16 vCPUs (AMD EPYC).", "HSE06+SOC single point (8 atoms, 32 k-points): 3.5 min on 16 vCPUs (Intel Xeon).", "Together these used 63 vCPU-minutes."]}}